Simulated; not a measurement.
{"series": "O replaced by 2 X (0.6 per nm², or 1 for each (1×1) cell of the unreconstructed face), on bare bixbyite In₂O₃(111)", "what_changes": "the halogen X", "about": "These values are gathered from the members' own records, and the series may have further members that aren't given here. A pair of members is compared in the methods that have both. The methods disagree on it if two put it in opposite orders, each by more than any stated margin, and it's otherwise too close to tell if one is within that margin. Signs are counted likewise. A percentage is null where the mean size is within the margin. Agreement between methods doesn't show that they're right.", "quantities": [{"quantity": "the mean energy of O(surface) + 2 HX(g) → 2 X(surface) + H₂O(g), in eV", "methods_and_checks": ["r²SCAN+rVV10, on the lowest structures that a search on learned potentials and DFT's relaxations found. A mean or a change counts from the starting surface. RPBE, rev-vdW-DF2 and HSE06 are single points on the r²SCAN+rVV10 structures and lattice, and of those only rev-vdW-DF2 has dispersion. The cell keeps the untreated lattice, so a modified layer can be strained. Energies have no zero-point, thermal or spin–orbit terms, and none is a barrier. These values haven't been checked against measurements."], "members": [{"member": "F", "note": "The added atoms lie on the surface, and break none of its back bonds.", "r²SCAN+rVV10": -2.35, "RPBE": -1.74, "rev-vdW-DF2": -1.99, "HSE06": -2.05}, {"member": "Cl", "note": "The added atoms lie on the surface, and break none of its back bonds.", "r²SCAN+rVV10": -3.26, "RPBE": -2.22, "rev-vdW-DF2": -2.84, "HSE06": -2.92}, {"member": "Br", "note": "The added atoms lie on the surface, and break none of its back bonds.", "r²SCAN+rVV10": -3.65, "RPBE": -2.53, "rev-vdW-DF2": -3.2, "HSE06": -3.29}], "agreement": {"margin": 0.03, "all methods": {"on_each_member's_sign": {"agree": 3, "disagree": 0}, "on_each_pair's_order": {"agree": 3, "disagree": 0}}, "RPBE against r²SCAN+rVV10": {"on_each_member's_sign": {"agree": 3, "disagree": 0}, "on_each_pair's_order": {"agree": 3, "disagree": 0}, "mean_difference": 0.923, "mean_absolute_difference_as_percent_of_the_mean_size": 29.9, "mean_absolute_difference_in_changes_between_members_as_percent_of_their_mean_size": 39.2}, "rev-vdW-DF2 against r²SCAN+rVV10": {"on_each_member's_sign": {"agree": 3, "disagree": 0}, "on_each_pair's_order": {"agree": 3, "disagree": 0}, "mean_difference": 0.41, "mean_absolute_difference_as_percent_of_the_mean_size": 13.3, "mean_absolute_difference_in_changes_between_members_as_percent_of_their_mean_size": 6.9}, "HSE06 against r²SCAN+rVV10": {"on_each_member's_sign": {"agree": 3, "disagree": 0}, "on_each_pair's_order": {"agree": 3, "disagree": 0}, "mean_difference": 0.333, "mean_absolute_difference_as_percent_of_the_mean_size": 10.8, "mean_absolute_difference_in_changes_between_members_as_percent_of_their_mean_size": 4.6}}}, {"quantity": "the rise of the vacuum level over the slab's inside, in eV", "methods_and_checks": ["r²SCAN+rVV10, on the lowest structures that a search on learned potentials and DFT's relaxations found. A mean or a change counts from the starting surface. RPBE, rev-vdW-DF2 and HSE06 are single points on the r²SCAN+rVV10 structures and lattice, and of those only rev-vdW-DF2 has dispersion. The cell keeps the untreated lattice, so a modified layer can be strained. Energies have no zero-point, thermal or spin–orbit terms, and none is a barrier. These values haven't been checked against measurements."], "members": [{"member": "F", "r²SCAN+rVV10": 0.13, "RPBE": 0.14, "rev-vdW-DF2": 0.13, "HSE06": 0.14}, {"member": "Cl", "r²SCAN+rVV10": 0.23, "RPBE": 0.24, "rev-vdW-DF2": 0.21, "HSE06": 0.26}, {"member": "Br", "r²SCAN+rVV10": 0.23, "RPBE": 0.23, "rev-vdW-DF2": 0.19, "HSE06": 0.26}], "agreement": {"margin": 0.03, "all methods": {"on_each_member's_sign": {"agree": 3, "disagree": 0}, "on_each_pair's_order": {"agree": 2, "disagree": 0, "too_close_to_tell": 1}}, "RPBE against r²SCAN+rVV10": {"on_each_member's_sign": {"agree": 3, "disagree": 0}, "on_each_pair's_order": {"agree": 2, "disagree": 0, "too_close_to_tell": 1}, "mean_difference": 0.00667, "mean_absolute_difference_as_percent_of_the_mean_size": 3.4, "mean_absolute_difference_in_changes_between_members_as_percent_of_their_mean_size": 10.0}, "rev-vdW-DF2 against r²SCAN+rVV10": {"on_each_member's_sign": {"agree": 3, "disagree": 0}, "on_each_pair's_order": {"agree": 2, "disagree": 0, "too_close_to_tell": 1}, "mean_difference": -0.02, "mean_absolute_difference_as_percent_of_the_mean_size": 10.2, "mean_absolute_difference_in_changes_between_members_as_percent_of_their_mean_size": 40.0}, "HSE06 against r²SCAN+rVV10": {"on_each_member's_sign": {"agree": 3, "disagree": 0}, "on_each_pair's_order": {"agree": 2, "disagree": 0, "too_close_to_tell": 1}, "mean_difference": 0.0233, "mean_absolute_difference_as_percent_of_the_mean_size": 11.9, "mean_absolute_difference_in_changes_between_members_as_percent_of_their_mean_size": 20.0}}}]}